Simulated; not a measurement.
{"series": "Pairs of La on a site of Hf with a defect on a site of O in monoclinic HfO2, at the charge +1", "what_changes": "the partner", "about": "These values are gathered from the members' own records, and the series may have further members that aren't given here. A pair of members is compared in the methods that have both. The methods disagree on it if two put it in opposite orders, each by more than any stated margin, and it's otherwise too close to tell if one is within that margin. Signs are counted likewise. A percentage is null where the mean size is within the margin. Agreement between methods doesn't show that they're right.", "quantities": [{"quantity": "the relaxation volume with the Fermi level tied to the conduction band's edge, in Å³", "methods_and_checks": ["Plane-wave PAW DFT, from supercells' stresses, with each method on its own lattice. Against measurements, and as a share of their mean size, HSE06 missed the volumes of 12 dopants in Si, Ge, GaAs and diamond by 20% on average, the pressure shifts of 16 levels in Si, Ge, GaAs and InP by 19%, and the traceless dipoles of 6 defects in Si and diamond by 26%, with every clear sign right. Most of those levels' shifts are largely the band's own. No other host was checked, and so no oxide or nitride."], "members": [{"member": "F on a site of O", "HSE06": 13.9, "DD-r²SCAN": 13.8, "r²SCAN": 13.8}, {"member": "S on a site of O", "HSE06": 19.4, "DD-r²SCAN": 20.0, "r²SCAN": 20.2}, {"member": "a vacancy of O", "HSE06": 8.4, "DD-r²SCAN": 8.3, "r²SCAN": 8.3}], "agreement": {"margin": 0.7, "all methods": {"on_each_member's_sign": {"agree": 3, "disagree": 0}, "on_each_pair's_order": {"agree": 3, "disagree": 0}}, "DD-r²SCAN against HSE06": {"on_each_member's_sign": {"agree": 3, "disagree": 0}, "on_each_pair's_order": {"agree": 3, "disagree": 0}, "mean_difference": 0.133, "mean_absolute_difference_as_percent_of_the_mean_size": 1.9, "mean_absolute_difference_in_changes_between_members_as_percent_of_their_mean_size": 6.4}, "r²SCAN against HSE06": {"on_each_member's_sign": {"agree": 3, "disagree": 0}, "on_each_pair's_order": {"agree": 3, "disagree": 0}, "mean_difference": 0.2, "mean_absolute_difference_as_percent_of_the_mean_size": 2.4, "mean_absolute_difference_in_changes_between_members_as_percent_of_their_mean_size": 8.2}}}]}